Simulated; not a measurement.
{"material": "I4/m Zr₅Te₄(100) on Fm-3m PbSe(110)", "family": "metals on semiconductors and insulators", "design": {"substrate": "PbSe", "film": "Zr5Te4", "fit": 1}, "method": "One abrupt interface between two stoichiometric slabs in vacuum, at 0 K, with the film strained to the substrate. Indices are on the axes of each space group's standard setting. Each crystal was relaxed beforehand in r²SCAN+rVV10 in VASP. The learned potential PET-MAD ranked its faces and endings, and with D3 chose the arrangement, and but for magnetic metals and some other magnets set the film's thinning and inner displacements and each slab's far face, which DFT holds as they are. r²SCAN+rVV10 in our DFT code (PAW, 480 eV, dipole correction) relaxed up to 6 Å on each side of the interface, and the same atoms of each slab alone, for up to three pairs of endings. The values are those of the pair with the highest work of separation less the cost of its two cuts, which is the potential's. Band edges are those of the unstrained bulk crystals in HSE06, plus any spin–orbit shift, lined up by the atoms' potentials in each slab's middle, and followed to the interface along any field there. The spin–orbit shifts of PbSe are HSE06's own, on that build. They're how far the whole zone's edges move, against the mean potential, when the coupling is turned on.", "check_against_measurements": {"summary": "The barriers were compared with published measurements on 249 pairs, whatever face was measured and with a pair's two barriers related by its measured gap, and were 0.45 eV off for electrons and 0.53 for holes (root mean square), with the largest misses on wide gaps. Their differences between two substrates under one metal beat predicting none, though for electrons only narrowly without the gaps of over 5 eV, but those between two metals on one substrate didn't: they were 0.44 eV off against 0.38, though 70% of those measured at 0.2 eV or more had the right sign. The works were compared with those of 62 pairs, mostly from liquid drops on ceramics or glass and then raised by 28% (the median by which the solid metals' calculated surface energies exceed their liquids' measured surface tensions), and were 0.76 J/m² too high on average, most of all on nitrides, SiC and diamond, and their differences were worse than predicting none (1.04 against 0.54 J/m²). The dipole is unchecked. Where two metals' barriers were calculated to differ by 0.65 eV or more, the measured difference was typically a third of that, so a ranking of metals is the calculation's, and may not hold in real contacts. The 25 electron barriers that were calculated at 0.6 eV or less, with 1.5 eV or more for holes, were 0.5 eV too low on average. About a fifth of the library was added after this comparison: most of its magnets, ordered alloys and semimetals, every crystal of over 24 atoms, and those with Pr, Nd or a noble gas. Eleven electron barriers with those metals, seven of them Cr's, were then 0.77 eV off, or 0.43 without Cr on BN, which was 2.2 eV too low. Three more were stopped unfinished.", "properties": {"electron barrier": {"bar": "missed, with an error in a change of substrate of 0.63 eV, against a bar of 0.40 and 1.31 for predicting no change", "least_change_taken_as_resolved": "0.65 eV"}, "hole barrier": {"bar": "missed, with an error in a change of substrate of 0.80 eV, against a bar of 0.40 and 1.71 for predicting no change", "least_change_taken_as_resolved": "0.8 eV"}}, "failed": {"a barrier's change between two metals on one substrate": "an error of 0.44 eV, against a bar of 0.40 and 0.38 for predicting no change", "work of separation": "an error in a change of 1.04 J/m², against a bar of 0.45 and 0.54 for predicting no change"}}, "known_limit": "Against measurements of liquid metals on crystals with a gap, this method's works of separation did worse than predicting no change. They are those of ideal, clean faces, and can be many times the measured ones, above all on diamond, SiC and nitrides. Our DFT code often warns that a k-mesh, which is shifted off Γ, lacks the crystal's symmetry. For 107 bulk crystals with that warning, the HSE06 gaps were within 0.1 eV of VASP's. Its effect on the slabs is untested.", "warnings": ["Nothing tests how far the two crystals would react in time, or whether this interface could be grown. Other faces, endings or oxygen contents can give very different values."], "caution": "Some of these results are doubtful; see the notes after them.", "substrate": {"formula": "PbSe", "space_group": "Fm-3m", "lattice_lengths_A": [6.145, 6.145, 6.145], "face": "(110)", "cells_in_the_ending": 1, "outer_planes_before_relaxing": "PbSe, PbSe at 2.2 Å", "on_the_relaxed_bare_face": "each element's outermost atom lies at a depth of 0.0 Å for Se and 0.0 Å for Pb", "hse06_gap_eV": 0.15, "r2scan_rvv10_gap_without_spin_orbit_coupling_eV": 0.57, "spin_orbit_coupling_included": true, "bare_ionisation_energy_eV": 4.63, "bare_electron_affinity_eV": 4.48}, "film": {"formula": "Zr5Te4", "space_group": "I4/m", "lattice_lengths_A": [10.804, 10.804, 3.87], "face": "(100)", "cells_in_the_ending": 1, "outer_planes_before_relaxing": "Te, Zr at 1.0 Å, Zr at 1.6 Å, Te at 2.5 Å", "on_the_relaxed_bare_face": "each element's outermost atom lies at a depth of 0.0 Å for Te and 1.1 Å for Zr", "note": "The lattice lengths are the unstrained crystal's, and the bare levels the strained film's.", "bare_work_function_eV": 3.44}, "fit": "2 cells of Zr₅Te₄(100) on 3 of PbSe(110), with [001] along [1-1-2], in 80.1 Å² and 120 atoms; the film is strained by −1.5% and −2.8% in the plane and +2.2% along its normal", "values": {"electron_barrier_eV": null, "hole_barrier_eV": null, "work_of_separation_J_per_m2": 0.5, "shortest_distance_across_A": 2.7, "interface_dipole_eV": null}, "standard_errors": {"electron_barrier_eV": null, "hole_barrier_eV": null, "interface_dipole_eV": null}, "definitions": {"electron_barrier_eV": "The substrate's conduction edge less the Fermi level.", "hole_barrier_eV": "The Fermi level less the substrate's valence edge.", "work_of_separation_J_per_m2": "The energy to part the interface into two relaxed slabs, with the film still strained.", "shortest_distance_across_A": "The shortest distance between an atom of the substrate and one of the film.", "interface_dipole_eV": "How far joining raises the film's levels against the substrate's, from where a common vacuum level puts them.", "standard_errors": "Rough allowances for tied endings, a field in a slab, charge in r²SCAN's bands or a semimetal's gap on the k-mesh. They aren't statistical, and leave out the method's own error."}, "search": ["the learned potential PET-MAD, with D3's dispersion, relaxed 32 placings, and has a work of separation of 0.46 J/m² for this one", "PbSe ends, before relaxing and in one cell of its face, in PbSe, PbSe at 2.2 Å", "Zr₅Te₄ ends, before relaxing and in one cell of its face, in Te, Zr at 1.0 Å, Zr at 1.6 Å, Te at 2.5 Å"], "other_endings": [], "bonding": "shortest distance across 2.70 Å (Zr–Se, the film's atom first); contacts within 1.17 times their covalent radii and 0.7 Å of both atoms' shortest: Zr–Se 2.5 per nm² at 2.70 Å, Te–Pb 1.2 per nm² at 3.09 Å, Zr–Pb 1.2 per nm² at 3.26 Å", "structure": {"cell_A": [[4.345, 6.145, 0.0], [-8.69, 6.145, 0.0], [0.0, 0.0, 56.0]], "symbols": "Pb Se Pb Se Pb Se Pb Se Pb Se Pb Se Pb Se Pb Se Pb Se Pb Se Pb Se Pb Se Pb Se Pb Se Pb Se Pb Se Pb Se Pb Se Pb Se Pb Se Pb Se Pb Se Pb Se Pb Se Pb Se Pb Se Pb Se Pb Se Pb Se Pb Se Pb Se Pb Se Pb Se Te Zr Zr Te Zr Te Zr Zr Te Te Zr Zr Te Zr Te Zr Zr Te Te Zr Zr Te Zr Te Zr Zr Te Te Zr Zr Te Zr Te Zr Zr Te Te Zr Zr Te Zr Te Zr Zr Te Te Zr Zr Te Zr Te Zr Zr Te", "substrate_atoms": 66, "positions_from_the_learned_potential_A": [[-4.34, 6.34, 7.62], [-4.35, 9.13, 7.59], [-2.18, 9.23, 9.53], [-2.17, 6.14, 9.55], [-4.34, 6.17, 11.94], [-4.34, 9.18, 11.94], [-2.17, 9.22, 14.02], [-2.17, 6.14, 14.02], [-4.35, 6.14, 16.19], [-4.35, 9.22, 16.19], [-2.17, 9.22, 18.36], [-2.17, 6.14, 18.36], [-4.35, 6.14, 20.54], [-4.35, 9.22, 20.54], [-2.17, 9.22, 22.71], [-2.17, 6.14, 22.71], [-4.39, 6.19, 24.91], [-4.44, 9.2, 24.84], [-2.25, 9.2, 27.17], [-2.13, 6.05, 27.2], [-4.32, 6.13, 29.15], [-4.24, 8.95, 29.17], [0.0, 0.2, 7.62], [-0.0, 2.99, 7.59], [2.17, 3.08, 9.53], [-6.52, 6.14, 9.55], [0.0, 0.03, 11.94], [0.0, 3.04, 11.94], [2.17, 3.07, 14.02], [-6.52, 6.14, 14.02], [0.0, 0.0, 16.19], [0.0, 3.07, 16.19], [2.17, 3.07, 18.36], [-6.52, 6.14, 18.36], [0.0, 0.0, 20.54], [0.0, 3.07, 20.54], [2.17, 3.07, 22.71], [-6.52, 6.14, 22.71], [0.01, 0.04, 24.89], [0.0, 3.04, 24.83], [-6.37, 9.15, 27.19], [-6.42, 6.08, 27.13], [-0.34, 1.81, 28.95], [-1.42, 3.98, 30.5], [0.0, 6.34, 7.62], [-0.0, 9.13, 7.59], [-2.18, 3.08, 9.53], [2.17, 6.14, 9.55], [0.0, 6.17, 11.94], [0.0, 9.18, 11.94], [-2.17, 3.07, 14.02], [2.17, 6.14, 14.02], [0.0, 6.14, 16.19], [-4.35, 3.07, 16.19], [-2.17, 3.07, 18.36], [2.17, 6.14, 18.36], [0.0, 6.14, 20.54], [-4.35, 3.07, 20.54], [-2.17, 3.07, 22.71], [2.17, 6.14, 22.71], [0.04, 6.06, 24.86], [-4.31, 3.05, 24.83], [-2.45, 3.17, 26.96], [2.17, 6.07, 27.05], [0.27, 6.36, 29.16], [-0.13, 9.07, 29.07], [0.43, 2.7, 48.41], [-7.8, 6.22, 47.27], [-1.72, 1.91, 46.63], [-5.25, 6.72, 45.99], [3.11, 5.41, 45.31], [0.58, 7.21, 44.78], [-7.12, 5.74, 43.95], [-1.31, 1.63, 43.25], [-4.93, 4.2, 42.89], [-5.1, 11.21, 42.28], [-0.05, 7.67, 41.94], [-2.89, 9.66, 41.27], [-1.99, 2.12, 40.41], [-4.47, 3.87, 39.83], [-6.95, 5.61, 39.25], [0.46, 7.29, 38.4], [-2.37, 9.28, 37.72], [0.5, 2.66, 37.39], [-4.01, 3.53, 36.78], [-7.63, 6.13, 36.42], [-1.83, 1.95, 35.72], [-5.22, 6.72, 34.85], [3.09, 5.42, 34.36], [0.64, 7.16, 33.58], [-7.35, 5.77, 33.08], [-1.29, 1.8, 32.09], [3.45, 5.18, 31.33], [2.61, 5.77, 48.41], [-5.63, 9.29, 47.27], [0.46, 4.99, 46.63], [-3.08, 9.79, 45.99], [0.94, 2.34, 45.31], [-1.59, 4.13, 44.78], [-4.95, 8.81, 43.95], [0.86, 4.7, 43.25], [-2.76, 7.27, 42.89], [-7.27, 8.14, 42.28], [-2.22, 4.6, 41.94], [-5.06, 6.59, 41.27], [0.18, 5.19, 40.41], [-2.3, 6.94, 39.83], [-4.78, 8.68, 39.25], [-1.71, 4.22, 38.4], [-4.54, 6.2, 37.72], [2.68, 5.74, 37.39], [-1.84, 6.61, 36.78], [-5.48, 9.17, 36.44], [0.39, 5.09, 35.73], [-3.03, 9.75, 34.94], [0.94, 2.37, 34.3], [-1.57, 4.13, 33.87], [-5.0, 9.01, 33.02], [0.72, 4.61, 32.1], [-7.1, 8.04, 31.34]], "relaxed_positions_A": [[-4.34, 6.34, 7.62], [-4.35, 9.13, 7.59], [-2.18, 9.23, 9.53], [-2.17, 6.14, 9.55], [-4.34, 6.17, 11.94], [-4.34, 9.18, 11.94], [-2.17, 9.22, 14.02], [-2.17, 6.14, 14.02], [-4.35, 6.14, 16.19], [-4.35, 9.22, 16.19], [-2.17, 9.22, 18.36], [-2.17, 6.14, 18.36], [-4.35, 6.14, 20.54], [-4.35, 9.22, 20.54], [-2.17, 9.22, 22.71], [-2.17, 6.14, 22.71], [-4.4, 6.21, 24.88], [-4.42, 9.2, 24.87], [-2.24, 9.24, 27.18], [-2.11, 6.09, 27.17], [-4.31, 6.14, 29.1], [-4.22, 8.93, 29.2], [0.0, 0.2, 7.62], [-0.0, 2.99, 7.59], [2.17, 3.08, 9.53], [-6.52, 6.14, 9.55], [0.0, 0.03, 11.94], [0.0, 3.04, 11.94], [2.17, 3.07, 14.02], [-6.52, 6.14, 14.02], [0.0, 0.0, 16.19], [0.0, 3.07, 16.19], [2.17, 3.07, 18.36], [-6.52, 6.14, 18.36], [0.0, 0.0, 20.54], [0.0, 3.07, 20.54], [2.17, 3.07, 22.71], [-6.52, 6.14, 22.71], [0.03, 0.06, 24.88], [0.02, 3.04, 24.87], [-6.38, 9.18, 27.2], [-6.45, 6.12, 27.14], [-0.38, 1.76, 28.94], [-1.35, 4.01, 30.48], [0.0, 6.34, 7.62], [-0.0, 9.13, 7.59], [-2.18, 3.08, 9.53], [2.17, 6.14, 9.55], [0.0, 6.17, 11.94], [0.0, 9.18, 11.94], [-2.17, 3.07, 14.02], [2.17, 6.14, 14.02], [0.0, 6.14, 16.19], [-4.35, 3.07, 16.19], [-2.17, 3.07, 18.36], [2.17, 6.14, 18.36], [0.0, 6.14, 20.54], [-4.35, 3.07, 20.54], [-2.17, 3.07, 22.71], [2.17, 6.14, 22.71], [0.04, 6.1, 24.83], [-4.35, 3.05, 24.81], [-2.42, 3.19, 26.89], [2.2, 6.11, 27.0], [0.26, 6.38, 29.09], [-0.08, 9.1, 29.08], [0.41, 2.71, 48.4], [-7.83, 6.23, 47.26], [-1.74, 1.92, 46.61], [-5.28, 6.73, 45.97], [3.08, 5.42, 45.29], [0.55, 7.21, 44.76], [-7.15, 5.75, 43.93], [-1.34, 1.63, 43.23], [-4.96, 4.21, 42.87], [-5.13, 11.22, 42.26], [-0.08, 7.68, 41.93], [-2.92, 9.67, 41.25], [-2.02, 2.13, 40.39], [-4.5, 3.88, 39.82], [-6.98, 5.62, 39.24], [0.44, 7.3, 38.39], [-2.4, 9.29, 37.71], [0.48, 2.67, 37.37], [-4.04, 3.54, 36.74], [-7.65, 6.13, 36.4], [-1.85, 1.95, 35.71], [-5.25, 6.73, 34.81], [3.07, 5.42, 34.33], [0.61, 7.18, 33.57], [-7.36, 5.73, 33.02], [-1.32, 1.82, 32.06], [3.44, 5.22, 31.28], [2.58, 5.78, 48.4], [-5.66, 9.3, 47.26], [0.43, 5.0, 46.61], [-3.11, 9.8, 45.97], [0.91, 2.35, 45.29], [-1.62, 4.14, 44.76], [-4.98, 8.82, 43.93], [0.84, 4.71, 43.23], [-2.78, 7.28, 42.87], [-7.3, 8.15, 42.26], [-2.25, 4.61, 41.93], [-5.09, 6.6, 41.25], [0.16, 5.2, 40.39], [-2.32, 6.95, 39.82], [-4.81, 8.69, 39.24], [-1.74, 4.23, 38.39], [-4.57, 6.21, 37.71], [2.65, 5.75, 37.37], [-1.86, 6.62, 36.75], [-5.49, 9.16, 36.43], [0.37, 5.11, 35.72], [-3.07, 9.77, 34.93], [0.93, 2.36, 34.26], [-1.6, 4.14, 33.84], [-4.99, 9.03, 32.96], [0.72, 4.63, 32.07], [-7.09, 8.02, 31.31]], "largest_force_eV_per_A": 0.026}, "notes_on_the_results": {"warnings": ["Spin–orbit coupling may close or invert PbSe's gap, so its edges may be out by a few tenths of an eV.", "The joined cell has rearranged, moving an atom of Se in PbSe by 2.1 Å, and another search could end elsewhere.", "The comparison with measurements had no search of the whole zone, and took every spin–orbit shift from r²SCAN, so it doesn't test how the edges of PbSe are found here."], "why_null": "Values of electron_barrier_eV, hole_barrier_eV and interface_dipole_eV that aren't known to be sound are left out."}, "run_times": ["structure search with the learned potential PET-MAD and D3 (120 atoms): 204 s on 16 vCPUs (AMD EPYC).", "r²SCAN+rVV10 potentials and edges of a bulk crystal in our DFT code (2 atoms): 4 s on 16 vCPUs (AMD EPYC).", "HSE06 band edges of a bulk crystal in our DFT code (2 atoms): 6 s on 16 vCPUs (AMD EPYC).", "r²SCAN+rVV10 relaxation of a slab in our DFT code, 3 runs (54 to 120 atoms): 28 to 355 s each on 16 vCPUs (AMD EPYC, Intel Xeon).", "r²SCAN+rVV10 single point of a slab in our DFT code, 3 runs (54 to 120 atoms): 82 to 419 s each on 16 vCPUs (AMD EPYC, Intel Xeon).", "HSE06 band edges of PbSe, at listed points and over the zone, in our DFT code (2 atoms): 9 s on 16 vCPUs (Intel Xeon).", "HSE06 band edges of PbSe over the zone, without and with spin–orbit coupling, each started from r²SCAN, in our DFT code (2 atoms): 41 s on 16 vCPUs (Intel Xeon)."]}